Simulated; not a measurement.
{"formula": "RbRa4O5", "space_group": "C2/m", "property": "orbital make-up of the electronic states", "method": {"name": "r²SCAN, with Löwdin's projections of the states", "program": "our DFT code", "known_error": "In our tests on 61 crystals, our DFT code and VASP agreed within 0.05 eV on a centre and 1 point on a share nine times in ten, but another choice of orbitals often changes a share by 10 to 60% of itself, and typically moves a centre by 0.1 eV, or by 0.3 for an early metal's d and 0.7 for a metal's p."}, "notes": ["Our DFT code projects the states on free atoms' orbitals, made orthogonal by Löwdin's method, and our own script averages over energy, so counts and shares are approximate.", "A shell's centre is the mean energy of the middle 80% of its filled states, over all its element's atoms, and its marks are the means around their 10% and 90% points. Its count includes its share of the bonds, so a formally empty shell has one too.", "What a shell has below the lowest energy that is counted, as in the 2s bands of N, O and F, is left out, so its count can be short.", "Energies are from the Fermi level, and states are counted down to −12 eV, or −17 for Rb 4p. A shell may have gaps between its marks, so its centre is a mean and needn't be a level. Weight in a distant band can pull a mark far out, and the centre too.", "Densities of states are of both spins, and are converged to about 5%, except beside narrow peaks and in dips. Those at the Fermi level are averaged over about 0.1 eV, so beside a steep edge they take in its tail.", "The empty d shell of Rb isn't projected on, though those of Ca, Sr and Ba are. So the other atoms' figures take in part of that weight, and can read up to about a fifth higher than they would beside one of those three.", "The rest of the states lies in shells that aren't named, such as most elements' outer s, or in no orbital, as between the atoms. Most metals' empty p shells aren't projected on, so their neighbours' counts and shares take in part of that weight.", "The empty d shell of Ra is projected on for the shares, and not for the counts.", "The d shell of Ra is wide enough to take in part of the neighbours' states, so its weight at the Fermi level can be too high.", "These states are calculated without spin–orbit coupling, which would split Rb 4p.", "The remaining notes are on the crystal's structure and ground state.", "Nearly all the compounds of Ra from which the hull is built are copies of like elements' compounds, so a missing competing phase is likelier than usual.", "r²SCAN can give a metal moments that are too large, or that the real one lacks, and can choose the wrong order."], "caution": "The crystal's structure or ground state is in some doubt; see the notes after the results.", "structure": {"cell": {"a": 13.514, "b": 4.102, "c": 9.9, "beta": 122.21}, "sites": [["Rb", "2a", 0, 0, 0], ["Ra", "4i", 0.2074, 0, 0.8019], ["Ra", "4i", 0.4039, 0, 0.6109], ["O", "2c", 0, 0, 0.5], ["O", "4i", 0.2095, 0, 0.3197], ["O", "4i", 0.3881, 0, 0.1073]], "relaxed_in": "r²SCAN", "starting_structure": "a guess, made by putting other elements into another crystal's structure, with its cell estimated from like compounds, by learned potentials and a fit to DFT's volumes"}, "values": {"filled_shells": {"Rb 4p": {"electrons_per_atom": 6.0, "centre_eV": -10.44, "lower_mark_eV": -10.7, "upper_mark_eV": -9.9}, "O 2p": {"electrons_per_atom": 5.3, "centre_eV": -1.04, "lower_mark_eV": -2.1, "upper_mark_eV": -0.4}}, "states_at_the_fermi_level_per_eV_per_atom": 0.37, "mean_states_per_eV_per_atom_in_ranges_from_the_fermi_level": {"−1.5 to 0 eV": 1.58, "−0.3 to 0 eV": 0.58, "0 to 0.3 eV": 0.28, "0 to 1.5 eV": 0.067}, "shares_at_the_fermi_level_percent": {"O 2p": 86, "Ra 6d": 4, "the rest": 10}, "states_at_the_fermi_level_per_eV_per_atom_of_its_element": {"Ra 6d": 0.038, "O 2p": 0.64}}, "ground_state": {"method": "r²SCAN", "program": "our DFT code", "energy_above_hull_meV_per_atom": 31, "magnetic_order": "ferromagnetic", "kind_of_order_is_decided_in_this_method": false}, "notes_on_the_results": {"notes": ["Within 1.5 eV of the Fermi level the density of states, per eV and atom and averaged over about 0.1 eV, is highest (2.18) at −1.20 eV. It stays above half of that from −1.68 to −0.38 eV, which reaches beyond those 1.5 eV. Within 1.5 eV of the Fermi level it is lowest (0.000) at the upper end of that range.", "The remaining notes are on the crystal's structure and ground state.", "The magnetic order is undecided, since the lowest states are too close to rank with confidence.", "The crystal's carriers and moments are those of holes in its anions' p bands. A functional without exact exchange spreads such holes too far, and so can a hybrid on the same symmetric structure. A real crystal would probably trap them, on single anions or in bonds between two, and not be a magnetic metal."]}, "run_times": {"this_property": ["Our DFT code, r²SCAN single point with density of states, 2 runs (10 atoms, 10×10×10 k-mesh, 17×17×17 k-mesh for the density of states, spin-polarised): 3.1 to 11 min each on 16 vCPUs.", "Of these, the runs added for the analysis of the shells (methods run: r²SCAN) used 49 vCPU-minutes.", "Of these, the runs added for the analysis of the Fermi level (methods run: r²SCAN) used 3.0 vCPU-hours.", "A calculation may also rest on runs that weren't added for it."]}}